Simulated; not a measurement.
{"material": "P2₁/m HfTe₃(001) on P-3m1 HfS₂(0001)", "family": "metals on semiconductors and insulators", "design": {"substrate": "HfS2", "film": "HfTe3", "fit": 1}, "method": "One abrupt interface between two stoichiometric slabs in vacuum, at 0 K, with the film strained to the substrate. Indices are on the axes of each space group's standard setting. Each crystal was relaxed beforehand in r²SCAN+rVV10 in VASP. The learned potential PET-MAD ranked its faces and endings, and with D3 chose the arrangement, and but for magnetic metals and some other magnets set the film's thinning and inner displacements and each slab's far face, which DFT holds as they are. r²SCAN+rVV10 in our DFT code (PAW, 480 eV, dipole correction) relaxed up to 6 Å on each side of the interface, and the same atoms of each slab alone, for up to three pairs of endings. The values are those of the pair with the highest work of separation less the cost of its two cuts, which is the potential's less what the bare slabs gain in DFT. Band edges are those of the unstrained bulk crystals in HSE06, plus any spin–orbit shift from r²SCAN in VASP, lined up by the atoms' potentials in each slab's middle, and followed to the interface along any field there.", "check_against_measurements": {"summary": "The barriers were compared with published measurements on 249 pairs, whatever face was measured and with a pair's two barriers related by its measured gap, and were 0.45 eV off for electrons and 0.53 for holes (root mean square), with the largest misses on wide gaps. Their differences between two substrates under one metal beat predicting none, though for electrons only narrowly without the gaps of over 5 eV, but those between two metals on one substrate didn't: they were 0.44 eV off against 0.38, though 70% of those measured at 0.2 eV or more had the right sign. The works were compared with those of 62 pairs, mostly from liquid drops on ceramics or glass and then raised by 28% (the median by which the solid metals' calculated surface energies exceed their liquids' measured surface tensions), and were 0.76 J/m² too high on average, most of all on nitrides, SiC and diamond, and their differences were worse than predicting none (1.04 against 0.54 J/m²). The dipole is unchecked. Where two metals' barriers were calculated to differ by 0.65 eV or more, the measured difference was typically a third of that, so a ranking of metals is the calculation's, and may not hold in real contacts. The 25 electron barriers that were calculated at 0.6 eV or less, with 1.5 eV or more for holes, were 0.5 eV too low on average. About a fifth of the library was added after this comparison: most of its magnets, ordered alloys and semimetals, every crystal of over 24 atoms, and those with Pr, Nd or a noble gas. Eleven electron barriers with those metals, seven of them Cr's, were then 0.77 eV off, or 0.43 without Cr on BN, which was 2.2 eV too low. Three more were stopped unfinished.", "properties": {"electron barrier": {"bar": "missed, with an error in a change of substrate of 0.63 eV, against a bar of 0.40 and 1.31 for predicting no change", "least_change_taken_as_resolved": "0.65 eV"}, "hole barrier": {"bar": "missed, with an error in a change of substrate of 0.80 eV, against a bar of 0.40 and 1.71 for predicting no change", "least_change_taken_as_resolved": "0.8 eV"}}, "failed": {"a barrier's change between two metals on one substrate": "an error of 0.44 eV, against a bar of 0.40 and 0.38 for predicting no change", "work of separation": "an error in a change of 1.04 J/m², against a bar of 0.45 and 0.54 for predicting no change"}}, "known_limit": "Against measurements of liquid metals on crystals with a gap, this method's works of separation did worse than predicting no change. They are those of ideal, clean faces, and can be many times the measured ones, above all on diamond, SiC and nitrides.", "warnings": ["Nothing tests how far the two crystals would react in time, or whether this interface could be grown. Other faces, endings or oxygen contents can give very different values."], "substrate": {"formula": "HfS2", "space_group": "P-3m1", "lattice_lengths_A": [3.63, 3.63, 5.885], "face": "(0001)", "cells_in_the_ending": 1, "outer_planes_before_relaxing": "S, Hf at 1.4 Å, S at 2.9 Å", "on_the_relaxed_bare_face": "each element's outermost atom lies at a depth of 0.0 Å for S and 1.4 Å for Hf", "hse06_gap_eV": 1.85, "r2scan_rvv10_gap_without_spin_orbit_coupling_eV": 1.33, "spin_orbit_coupling_included": true, "bare_ionisation_energy_eV": 6.81, "bare_electron_affinity_eV": 4.96}, "film": {"formula": "HfTe3", "space_group": "P2_1/m", "lattice_lengths_A": [5.902, 3.93, 10.174], "face": "(001)", "cells_in_the_ending": 1, "outer_planes_before_relaxing": "Te₂, Hf at 1.7 Å, Te at 2.8 Å", "on_the_relaxed_bare_face": "each element's outermost atom lies at a depth of 0.0 Å for Te and 1.7 Å for Hf", "note": "The lattice lengths are the unstrained crystal's, and the bare levels the strained film's.", "bare_work_function_eV": 5.0}, "fit": "5 cells of HfTe₃(001) on 10 of HfS₂(0001), with [1-20] along [5-4-10], in 114.1 Å² and 200 atoms; the film is strained by +1.1% and −2.7% in the plane and +0.9% along its normal", "values": {"electron_barrier_eV": 0.31, "hole_barrier_eV": 1.54, "work_of_separation_J_per_m2": 0.28, "shortest_distance_across_A": 3.57, "interface_dipole_eV": -0.27}, "standard_errors": {}, "definitions": {"electron_barrier_eV": "The substrate's conduction edge less the Fermi level.", "hole_barrier_eV": "The Fermi level less the substrate's valence edge.", "work_of_separation_J_per_m2": "The energy to part the interface into two relaxed slabs, with the film still strained.", "shortest_distance_across_A": "The shortest distance between an atom of the substrate and one of the film.", "interface_dipole_eV": "How far joining raises the film's levels against the substrate's, from where a common vacuum level puts them."}, "search": ["the learned potential PET-MAD, with D3's dispersion, relaxed 32 placings, and has a work of separation of 0.29 J/m² for this one", "HfS₂ ends, before relaxing and in one cell of its face, in S, Hf at 1.4 Å, S at 2.9 Å", "HfTe₃ ends, before relaxing and in one cell of its face, in Te₂, Hf at 1.7 Å, Te at 2.8 Å"], "other_endings": [], "bonding": "shortest distance across 3.57 Å (Te–S, the film's atom first); contacts within 1.17 times their covalent radii and 0.7 Å of both atoms' shortest: none", "structure": {"cell_A": [[-1.815, 9.431, 0.0], [-10.889, -6.287, 0.0], [0.0, 0.0, 56.0]], "symbols": "S Hf S S Hf S S Hf S S Hf S S Hf S S Hf S S Hf S S Hf S S Hf S S Hf S S Hf S S Hf S S Hf S S Hf S S Hf S S Hf S S Hf S S Hf S S Hf S S Hf S S Hf S S Hf S S Hf S S Hf S S Hf S S Hf S S Hf S S Hf S S Hf S S Hf S S Hf S S Hf S S Hf S S Hf S S Hf S S Hf S S Hf S S Hf S S Hf S S Hf S Te Te Hf Te Te Hf Te Te Te Te Hf Te Te Hf Te Te Te Te Hf Te Te Hf Te Te Te Te Hf Te Te Hf Te Te Te Te Hf Te Te Hf Te Te Te Te Hf Te Te Hf Te Te Te Te Hf Te Te Hf Te Te Te Te Hf Te Te Hf Te Te Te Te Hf Te Te Hf Te Te Te Te Hf Te Te Hf Te Te", "substrate_atoms": 120, "positions_from_the_learned_potential_A": [[-7.26, -2.1, 7.56], [-9.08, -3.16, 9.0], [-9.08, -1.06, 10.43], [-7.26, -2.1, 13.44], [-9.07, -3.14, 14.88], [-9.07, -1.05, 16.31], [-7.26, -2.1, 19.33], [-9.07, -3.14, 20.76], [-9.07, -1.05, 22.2], [-7.27, -2.09, 25.21], [-9.07, -3.14, 26.66], [-9.07, -1.03, 28.1], [-9.08, 1.04, 7.56], [-10.89, -0.01, 9.0], [-10.89, 2.09, 10.43], [-9.07, 1.05, 13.44], [-10.89, -0.0, 14.88], [-10.89, 2.1, 16.31], [-9.07, 1.05, 19.33], [-10.89, -0.0, 20.76], [-10.89, 2.1, 22.2], [-9.08, 1.06, 25.22], [-10.89, 0.01, 26.66], [-10.89, 2.11, 28.11], [-5.45, 7.33, 7.56], [-7.27, 6.27, 9.0], [-5.45, -1.06, 10.43], [-3.63, -2.1, 13.44], [-7.26, 6.29, 14.88], [-5.44, -1.05, 16.31], [-3.63, -2.1, 19.33], [-7.26, 6.29, 20.76], [-5.44, -1.05, 22.2], [-3.63, -2.09, 25.18], [-5.44, -3.14, 26.61], [-5.43, -1.04, 28.05], [-5.45, 1.04, 7.56], [-7.27, -0.01, 9.0], [-7.26, 2.09, 10.43], [-5.44, 1.05, 13.44], [-7.26, -0.0, 14.88], [-7.26, 2.1, 16.31], [-5.44, 1.05, 19.33], [-7.26, -0.0, 20.76], [-7.26, 2.1, 22.2], [-5.46, 1.05, 25.18], [-7.26, 0.01, 26.63], [-7.24, 2.1, 28.07], [-7.26, 4.18, 7.56], [-9.08, 3.13, 9.0], [-9.08, 5.23, 10.43], [-7.26, 4.19, 13.44], [-9.07, 3.14, 14.88], [-9.07, 5.24, 16.31], [-7.26, 4.19, 19.33], [-9.07, 3.14, 20.76], [-9.07, 5.24, 22.2], [-7.27, 4.19, 25.19], [-9.07, 3.15, 26.65], [-9.05, 5.25, 28.09], [-1.82, 1.04, 7.56], [-3.64, -0.01, 9.0], [-3.63, 2.09, 10.43], [-1.81, 1.05, 13.44], [-3.63, -0.0, 14.88], [-3.63, 2.1, 16.31], [-1.81, 1.05, 19.33], [-3.63, -0.0, 20.76], [-3.63, 2.1, 22.2], [-1.8, 1.06, 25.19], [-3.63, 0.01, 26.6], [-3.63, 2.11, 28.04], [-3.63, 4.18, 7.56], [-5.45, 3.13, 9.0], [-5.45, 5.23, 10.43], [-3.63, 4.19, 13.44], [-5.44, 3.14, 14.88], [-5.44, 5.24, 16.31], [-3.63, 4.19, 19.33], [-5.44, 3.14, 20.76], [-5.44, 5.24, 22.2], [-3.62, 4.2, 25.18], [-5.44, 3.15, 26.6], [-5.43, 5.25, 28.04], [-10.89, 4.18, 7.56], [-1.82, 9.42, 9.0], [-10.89, -4.2, 10.43], [-9.07, -5.24, 13.44], [0.0, 0.0, 14.88], [-10.89, -4.19, 16.31], [-9.07, -5.24, 19.33], [0.0, 0.0, 20.76], [-10.89, -4.19, 22.2], [-9.07, -5.22, 25.23], [-10.89, -6.27, 26.65], [-10.9, -4.17, 28.09], [-10.89, -2.1, 7.56], [-1.82, 3.13, 9.0], [-1.82, 5.23, 10.43], [-10.89, -2.1, 13.44], [-1.81, 3.14, 14.88], [-1.81, 5.24, 16.31], [-10.89, -2.1, 19.33], [-1.81, 3.14, 20.76], [-1.81, 5.24, 22.2], [-10.87, -2.08, 25.22], [-1.81, 3.16, 26.61], [-1.83, 5.26, 28.06], [-1.82, 7.33, 7.56], [-3.64, 6.27, 9.0], [-3.63, 8.38, 10.43], [-1.81, 7.33, 13.44], [-3.63, 6.29, 14.88], [-3.63, 8.38, 16.31], [-1.81, 7.33, 19.33], [-3.63, 6.29, 20.76], [-3.63, 8.38, 22.2], [-1.79, 7.36, 25.21], [-3.63, 6.3, 26.6], [-1.83, -1.04, 28.05], [-5.87, 2.15, 48.43], [-7.76, 0.0, 48.44], [-5.36, -0.18, 46.75], [-7.36, -2.39, 45.6], [-6.81, 1.08, 44.55], [-8.82, -1.14, 43.39], [-6.42, -1.29, 41.73], [-4.3, 0.94, 41.68], [-6.85, 1.1, 38.29], [-8.72, -1.08, 38.26], [-6.32, -1.24, 36.6], [-4.33, 0.95, 35.45], [-7.77, 0.02, 34.39], [-5.79, 2.21, 33.25], [-7.4, -2.37, 31.54], [-5.26, -0.09, 31.54], [-9.87, -2.25, 48.43], [-0.86, 1.89, 48.44], [-9.35, -4.58, 46.75], [-2.28, 8.93, 45.6], [-10.81, -3.32, 44.55], [-1.92, 0.75, 43.39], [-10.41, -5.69, 41.73], [-8.29, -3.46, 41.68], [-10.84, -3.3, 38.29], [-1.82, 0.8, 38.26], [-10.32, -5.64, 36.6], [-8.33, -3.44, 35.44], [-0.87, 1.9, 34.39], [-9.77, -2.19, 33.24], [-2.31, 8.94, 31.56], [-9.25, -4.51, 31.52], [-2.97, -0.37, 48.43], [-4.85, -2.51, 48.44], [-4.27, 6.73, 46.75], [-6.27, 4.53, 45.6], [-3.91, -1.44, 44.55], [-7.73, 5.78, 43.39], [-5.33, 5.62, 41.73], [-3.21, 7.86, 41.68], [-3.95, -1.42, 38.29], [-7.63, 5.83, 38.26], [-5.23, 5.67, 36.6], [-3.24, 7.87, 35.45], [-4.87, -2.5, 34.39], [-2.88, -0.32, 33.24], [-6.31, 4.53, 31.55], [-4.17, 6.81, 31.52], [-8.78, 4.66, 48.43], [-10.66, 2.52, 48.44], [-8.26, 2.33, 46.75], [-10.27, 0.13, 45.6], [-9.72, 3.59, 44.55], [-11.72, 1.38, 43.39], [-9.33, 1.22, 41.73], [-7.21, 3.46, 41.68], [-9.75, 3.61, 38.29], [-11.62, 1.43, 38.26], [-9.23, 1.27, 36.6], [-7.24, 3.48, 35.45], [-10.68, 2.53, 34.39], [-8.69, 4.73, 33.24], [-10.3, 0.14, 31.55], [-8.18, 2.41, 31.56], [-1.88, 6.55, 48.43], [-3.76, 4.4, 48.44], [-1.37, 4.22, 46.75], [-3.37, 2.01, 45.6], [-2.82, 5.48, 44.55], [-4.83, 3.27, 43.39], [-2.43, 3.11, 41.73], [-11.2, -0.94, 41.68], [-2.86, 5.5, 38.29], [-4.73, 3.32, 38.26], [-2.33, 3.16, 36.6], [-11.23, -0.93, 35.44], [-3.78, 4.42, 34.39], [-1.79, 6.61, 33.23], [-3.39, 2.03, 31.6], [-1.25, 4.29, 31.53]], "relaxed_positions_A": [[-7.26, -2.1, 7.56], [-9.08, -3.16, 9.0], [-9.08, -1.06, 10.43], [-7.26, -2.1, 13.44], [-9.07, -3.14, 14.88], [-9.07, -1.05, 16.31], [-7.26, -2.1, 19.33], [-9.07, -3.14, 20.76], [-9.07, -1.05, 22.2], [-7.27, -2.09, 25.2], [-9.07, -3.14, 26.66], [-9.06, -1.04, 28.1], [-9.08, 1.04, 7.56], [-10.89, -0.01, 9.0], [-10.89, 2.09, 10.43], [-9.07, 1.05, 13.44], [-10.89, 0.0, 14.88], [-10.89, 2.1, 16.31], [-9.07, 1.05, 19.33], [-10.89, 0.0, 20.76], [-10.89, 2.1, 22.2], [-9.08, 1.06, 25.21], [-10.89, 0.01, 26.66], [-10.89, 2.11, 28.11], [-5.45, 7.33, 7.56], [-7.27, 6.27, 9.0], [-5.45, -1.06, 10.43], [-3.63, -2.1, 13.44], [-7.26, 6.29, 14.88], [-5.44, -1.05, 16.31], [-3.63, -2.1, 19.33], [-7.26, 6.29, 20.76], [-5.44, -1.05, 22.2], [-3.63, -2.09, 25.17], [-5.44, -3.14, 26.62], [-5.43, -1.04, 28.05], [-5.45, 1.04, 7.56], [-7.27, -0.01, 9.0], [-7.26, 2.09, 10.43], [-5.44, 1.05, 13.44], [-7.26, 0.0, 14.88], [-7.26, 2.1, 16.31], [-5.44, 1.05, 19.33], [-7.26, 0.0, 20.76], [-7.26, 2.1, 22.2], [-5.46, 1.05, 25.17], [-7.26, 0.0, 26.63], [-7.24, 2.1, 28.07], [-7.26, 4.18, 7.56], [-9.08, 3.13, 9.0], [-9.08, 5.23, 10.43], [-7.26, 4.19, 13.44], [-9.07, 3.14, 14.88], [-9.07, 5.24, 16.31], [-7.26, 4.19, 19.33], [-9.07, 3.14, 20.76], [-9.07, 5.24, 22.2], [-7.28, 4.19, 25.19], [-9.07, 3.15, 26.65], [-9.06, 5.25, 28.09], [-1.82, 1.04, 7.56], [-3.64, -0.01, 9.0], [-3.63, 2.09, 10.43], [-1.81, 1.05, 13.44], [-3.63, 0.0, 14.88], [-3.63, 2.1, 16.31], [-1.81, 1.05, 19.33], [-3.63, 0.0, 20.76], [-3.63, 2.1, 22.2], [-1.8, 1.06, 25.19], [-3.63, 0.01, 26.6], [-3.64, 2.1, 28.04], [-3.63, 4.18, 7.56], [-5.45, 3.13, 9.0], [-5.45, 5.23, 10.43], [-3.63, 4.19, 13.44], [-5.44, 3.14, 14.88], [-5.44, 5.24, 16.31], [-3.63, 4.19, 19.33], [-5.44, 3.14, 20.76], [-5.44, 5.24, 22.2], [-3.62, 4.2, 25.17], [-5.44, 3.15, 26.6], [-5.44, 5.25, 28.04], [-10.89, 4.18, 7.56], [-1.82, 9.42, 9.0], [-10.89, -4.2, 10.43], [-9.07, -5.24, 13.44], [0.0, 0.0, 14.88], [-10.89, -4.19, 16.31], [-9.07, -5.24, 19.33], [0.0, 0.0, 20.76], [-10.89, -4.19, 22.2], [-9.07, -5.23, 25.22], [-10.89, -6.27, 26.65], [-10.91, -4.18, 28.1], [-10.89, -2.1, 7.56], [-1.82, 3.13, 9.0], [-1.82, 5.23, 10.43], [-10.89, -2.1, 13.44], [-1.81, 3.14, 14.88], [-1.81, 5.24, 16.31], [-10.89, -2.1, 19.33], [-1.81, 3.14, 20.76], [-1.81, 5.24, 22.2], [-10.88, -2.08, 25.22], [-1.81, 3.16, 26.62], [-1.83, 5.25, 28.07], [-1.82, 7.33, 7.56], [-3.64, 6.27, 9.0], [-3.63, 8.38, 10.43], [-1.81, 7.33, 13.44], [-3.63, 6.29, 14.88], [-3.63, 8.38, 16.31], [-1.81, 7.33, 19.33], [-3.63, 6.29, 20.76], [-3.63, 8.38, 22.2], [-1.79, 7.36, 25.2], [-3.63, 6.3, 26.61], [-1.83, -1.04, 28.06], [-5.87, 2.15, 48.45], [-7.76, 0.0, 48.46], [-5.36, -0.18, 46.77], [-7.36, -2.39, 45.61], [-6.81, 1.08, 44.57], [-8.82, -1.13, 43.41], [-6.42, -1.29, 41.75], [-4.3, 0.95, 41.7], [-6.85, 1.1, 38.31], [-8.72, -1.08, 38.28], [-6.32, -1.24, 36.62], [-4.33, 0.95, 35.47], [-7.78, 0.02, 34.38], [-5.79, 2.22, 33.25], [-7.4, -2.37, 31.54], [-5.25, -0.1, 31.56], [-9.87, -2.25, 48.45], [-0.86, 1.89, 48.46], [-9.35, -4.58, 46.77], [-2.28, 8.93, 45.61], [-10.81, -3.32, 44.57], [-1.92, 0.75, 43.41], [-10.42, -5.69, 41.75], [-8.3, -3.45, 41.7], [-10.84, -3.3, 38.31], [-1.83, 0.81, 38.28], [-10.32, -5.64, 36.62], [-8.32, -3.44, 35.47], [-0.88, 1.9, 34.38], [-9.77, -2.18, 33.23], [-2.32, 8.94, 31.56], [-9.23, -4.51, 31.54], [-2.97, -0.36, 48.45], [-4.85, -2.51, 48.46], [-4.27, 6.73, 46.77], [-6.28, 4.53, 45.61], [-3.91, -1.44, 44.57], [-7.73, 5.78, 43.41], [-5.33, 5.62, 41.75], [-3.21, 7.86, 41.7], [-3.95, -1.42, 38.31], [-7.63, 5.84, 38.28], [-5.23, 5.68, 36.62], [-3.24, 7.87, 35.47], [-4.87, -2.5, 34.38], [-2.88, -0.31, 33.24], [-6.32, 4.54, 31.56], [-4.16, 6.8, 31.53], [-8.78, 4.66, 48.45], [-10.66, 2.52, 48.46], [-8.27, 2.33, 46.77], [-10.27, 0.13, 45.61], [-9.72, 3.59, 44.57], [-11.72, 1.38, 43.41], [-9.33, 1.22, 41.75], [-7.21, 3.46, 41.7], [-9.75, 3.61, 38.31], [-11.63, 1.43, 38.28], [-9.23, 1.27, 36.62], [-7.24, 3.47, 35.48], [-10.68, 2.53, 34.38], [-8.69, 4.74, 33.24], [-10.31, 0.14, 31.54], [-8.17, 2.4, 31.58], [-1.88, 6.55, 48.45], [-3.77, 4.41, 48.46], [-1.37, 4.22, 46.77], [-3.37, 2.02, 45.61], [-2.82, 5.48, 44.57], [-4.83, 3.27, 43.41], [-2.43, 3.11, 41.75], [-11.2, -0.94, 41.7], [-2.86, 5.5, 38.31], [-4.73, 3.32, 38.28], [-2.33, 3.16, 36.62], [-11.22, -0.93, 35.46], [-3.78, 4.42, 34.38], [-1.79, 6.61, 33.23], [-3.4, 2.04, 31.6], [-1.24, 4.27, 31.55]], "largest_force_eV_per_A": 0.024}, "run_times": ["structure search with the learned potential PET-MAD and D3 (200 atoms): 160 s on 16 vCPUs (AMD EPYC).", "r²SCAN+rVV10 potentials and edges of a bulk crystal in our DFT code (3 atoms): 5 s on 16 vCPUs (AMD EPYC).", "HSE06 band edges of a bulk crystal in our DFT code (3 atoms): 8 s on 16 vCPUs (AMD EPYC).", "r²SCAN+rVV10 relaxation of a slab in our DFT code, 3 runs (80 to 200 atoms): 42 to 1,085 s each on 16 vCPUs (AMD EPYC, Intel Xeon).", "r²SCAN+rVV10 single point of a slab in our DFT code (200 atoms): 420 s on 60 vCPUs (AMD EPYC).", "r²SCAN+rVV10 single point of a slab in our DFT code, 2 runs (80 to 120 atoms): 227 to 378 s each on 16 vCPUs (Intel Xeon)."]}